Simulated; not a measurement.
{"material": "F-43m ZnS(110) on P-3m1 Ge₂Sb₂Te₅(0001)", "family": "junctions of semiconductors and insulators", "design": {"substrate": "Ge2Sb2Te5", "film": "ZnS", "fit": 1}, "method": "One abrupt interface between two stoichiometric slabs in vacuum, at 0 K, with the film strained to the substrate. Indices are on the axes of each space group's standard setting. Each crystal was relaxed beforehand in r²SCAN+rVV10 in VASP. The learned potential PET-MAD ranked its faces and endings, and with D3 chose the arrangement, and but for magnetic metals and some other magnets set the film's thinning and inner displacements and each slab's far face, which DFT holds as they are. r²SCAN+rVV10 in our DFT code (PAW, 480 eV, dipole correction) relaxed up to 6 Å on each side of the interface, and the same atoms of each slab alone, for up to three pairs of endings. The values are those of the pair with the highest work of separation less the cost of its two cuts, which is the potential's less what the bare slabs gain in DFT. Band edges are those of the unstrained bulk crystals in HSE06, plus any spin–orbit shift from r²SCAN in VASP, lined up by the atoms' potentials in each slab's middle, and followed to the interface along any field there.", "check_against_measurements": {"summary": "The valence offsets were compared with published measurements on 103 pairs, whatever face was measured, and the conduction offsets on 40, many of them derived from measured gaps. They were 0.91 and 0.93 eV off (root mean square). Half of the valence offsets were within 0.38 eV, but 19 missed by over 1 eV, and the worst by 3.9 eV. Sorted afterwards, those with a face that is said to be made neutral by a partly filled plane, or with a warning of a field, did no better than predicting no change, and those with a gap of over 6 eV were about 1.2 eV off. The work and the dipole are unchecked. About a fifth of the library was added after this comparison: most of its magnets, ordered alloys and semimetals, every crystal of over 24 atoms, and those with Pr, Nd or a noble gas.", "properties": {"valence offset": {"bar": "missed, with a mean error in a change of 0.92 eV, against a bar of 0.35 and 1.76 for predicting no change", "least_change_taken_as_resolved": "0.95 eV"}, "conduction offset": {"bar": "missed, with a mean error in a change of 0.70 eV, against a bar of 0.35 and 1.42 for predicting no change", "least_change_taken_as_resolved": "0.95 eV"}}}, "known_limit": "Our DFT code often warns that a k-mesh, which is shifted off Γ, lacks the crystal's symmetry. For 107 bulk crystals with that warning, the HSE06 gaps were within 0.1 eV of VASP's. Its effect on the slabs is untested.", "warnings": ["Spin–orbit coupling may close or invert Ge₂Sb₂Te₅'s gap, which these edges don't allow for, so they may be out by a few tenths of an eV.", "Ge₂Sb₂Te₅ is a small ordered cell, which stands for a crystal whose mixed atoms are usually disordered. Its gap and band edges may differ from a random one's by a few tenths of an eV.", "Nothing tests how far the two crystals would react in time, or whether this interface could be grown. Other faces, endings or oxygen contents can give very different values."], "substrate": {"formula": "Ge2Sb2Te5", "space_group": "P-3m1", "lattice_lengths_A": [4.243, 4.243, 17.33], "face": "(0001)", "cells_in_the_ending": 1, "outer_planes_before_relaxing": "Te, Sb at 1.7 Å", "on_the_relaxed_bare_face": "each element's outermost atom lies at a depth of 0.0 Å for Te, 1.7 Å for Sb and 5.4 Å for Ge", "hse06_gap_eV": 0.33, "r2scan_rvv10_gap_without_spin_orbit_coupling_eV": 0.37, "spin_orbit_coupling_included": true, "bare_ionisation_energy_eV": 4.66, "bare_electron_affinity_eV": 4.33}, "film": {"formula": "ZnS", "space_group": "F-43m", "lattice_lengths_A": [5.37, 5.37, 5.37], "face": "(110)", "cells_in_the_ending": 1, "outer_planes_before_relaxing": "ZnS, ZnS at 1.9 Å", "on_the_relaxed_bare_face": "each element's outermost atom lies at a depth of 0.0 Å for S and 0.6 Å for Zn", "note": "The lattice lengths are the unstrained crystal's, and the bare levels the strained film's.", "hse06_gap_eV": 3.4, "r2scan_rvv10_gap_without_spin_orbit_coupling_eV": 2.7, "spin_orbit_coupling_included": true, "bare_ionisation_energy_eV": 6.79, "bare_electron_affinity_eV": 3.38}, "fit": "4 cells of ZnS(110) on 5 of Ge₂Sb₂Te₅(0001), with [1-10] along [1-100], in 78.0 Å² and 170 atoms; the film is strained by −1.2% and −3.2% in the plane and +1.6% along its normal", "values": {"valence_offset_eV": -1.85, "conduction_offset_eV": 1.22, "work_of_separation_J_per_m2": 0.27, "shortest_distance_across_A": 3.43, "interface_dipole_eV": 0.27, "alignment": "straddling (type I), with the lower conduction edge in Ge₂Sb₂Te₅ and the higher valence edge in Ge₂Sb₂Te₅"}, "standard_errors": {}, "definitions": {"valence_offset_eV": "The film's valence edge less the substrate's.", "conduction_offset_eV": "The film's conduction edge less the substrate's.", "work_of_separation_J_per_m2": "The energy to part the interface into two relaxed slabs, with the film still strained.", "shortest_distance_across_A": "The shortest distance between an atom of the substrate and one of the film.", "interface_dipole_eV": "How far joining raises the film's levels against the substrate's, from where a common vacuum level puts them."}, "search": ["the learned potential PET-MAD, with D3's dispersion, relaxed 32 placings, and has a work of separation of 0.28 J/m² for this one", "Ge₂Sb₂Te₅ ends, before relaxing and in one cell of its face, in Te, Sb at 1.7 Å", "ZnS ends, before relaxing and in one cell of its face, in ZnS, ZnS at 1.9 Å"], "other_endings": [], "bonding": "shortest distance across 3.43 Å (Zn–Te, the film's atom first); contacts within 1.17 times their covalent radii and 0.7 Å of both atoms' shortest: none", "structure": {"cell_A": [[0.0, 7.35, 0.0], [-10.608, -3.675, 0.0], [0.0, 0.0, 67.2]], "symbols": "Te Sb Te Ge Te Ge Te Sb Te Te Sb Te Ge Te Ge Te Sb Te Te Sb Te Ge Te Ge Te Sb Te Te Sb Te Ge Te Ge Te Sb Te Te Sb Te Ge Te Ge Te Sb Te Te Sb Te Ge Te Ge Te Sb Te Te Sb Te Ge Te Ge Te Sb Te Te Sb Te Ge Te Ge Te Sb Te Te Sb Te Ge Te Ge Te Sb Te Te Sb Te Ge Te Ge Te Sb Te Zn S Zn S Zn S Zn S Zn S Zn S Zn S Zn S Zn S Zn S Zn S Zn S Zn S Zn S Zn S Zn S Zn S Zn S Zn S Zn S Zn S Zn S Zn S Zn S Zn S Zn S Zn S Zn S Zn S Zn S Zn S Zn S Zn S Zn S Zn S Zn S Zn S Zn S Zn S Zn S", "substrate_atoms": 90, "positions_from_the_learned_potential_A": [[-6.36, 1.23, 7.53], [-8.48, 0.0, 9.23], [-8.48, 2.45, 11.25], [-6.36, 1.22, 12.91], [-8.49, -0.0, 14.63], [-8.49, 2.45, 16.35], [-6.36, 1.22, 18.01], [-8.49, -0.0, 20.04], [-8.49, 2.45, 21.74], [-6.36, 1.22, 24.85], [-8.49, -0.0, 26.55], [-8.49, 2.45, 28.58], [-6.36, 1.22, 30.24], [-8.49, -0.0, 31.96], [-8.49, 2.45, 33.68], [-6.37, 1.22, 35.36], [-8.48, 0.02, 37.38], [-8.45, 2.46, 39.01], [-2.12, 1.23, 7.53], [-4.24, 0.0, 9.23], [-4.24, 2.45, 11.25], [-2.12, 1.22, 12.91], [-4.24, -0.0, 14.63], [-4.24, 2.45, 16.35], [-2.12, 1.22, 18.01], [-4.24, -0.0, 20.04], [-4.24, 2.45, 21.74], [-2.12, 1.22, 24.85], [-4.24, -0.0, 26.55], [-4.24, 2.45, 28.58], [-2.12, 1.22, 30.24], [-4.24, -0.0, 31.96], [-4.24, 2.45, 33.68], [-2.13, 1.22, 35.34], [-4.25, -0.0, 37.37], [-4.3, 2.45, 39.0], [-4.24, 4.9, 7.53], [-6.36, 3.68, 9.23], [-6.36, -1.22, 11.25], [-4.24, 4.9, 12.91], [-6.36, 3.67, 14.63], [-6.36, -1.22, 16.35], [-4.24, 4.9, 18.01], [-6.36, 3.67, 20.04], [-6.36, -1.22, 21.74], [-4.24, 4.9, 24.85], [-6.36, 3.67, 26.55], [-6.36, -1.22, 28.58], [-4.24, 4.9, 30.24], [-6.36, 3.67, 31.96], [-6.36, -1.22, 33.68], [-4.24, 4.9, 35.31], [-6.37, 3.69, 37.32], [-6.35, -1.22, 39.11], [-8.48, -2.45, 7.53], [-10.6, -3.67, 9.23], [-10.61, -1.22, 11.25], [-8.49, -2.45, 12.91], [0.0, 0.0, 14.63], [0.0, 2.45, 16.35], [-8.49, -2.45, 18.01], [0.0, 0.0, 20.04], [0.0, 2.45, 21.74], [-8.49, -2.45, 24.85], [0.0, 0.0, 26.55], [0.0, 2.45, 28.58], [-8.49, -2.45, 30.24], [0.0, 0.0, 31.96], [0.0, 2.45, 33.68], [-8.5, -2.44, 35.3], [-0.01, 0.0, 37.34], [-0.06, 2.45, 39.07], [-10.6, 1.23, 7.53], [-2.12, 3.68, 9.23], [-2.12, 6.13, 11.25], [0.0, 4.9, 12.91], [-2.12, 3.67, 14.63], [-2.12, 6.12, 16.35], [0.0, 4.9, 18.01], [-2.12, 3.67, 20.04], [-2.12, 6.12, 21.74], [0.0, 4.9, 24.85], [-2.12, 3.67, 26.55], [-2.12, 6.12, 28.58], [0.0, 4.9, 30.24], [-2.12, 3.67, 31.96], [-2.12, 6.12, 33.68], [-10.6, 1.22, 35.35], [-2.12, 3.7, 37.35], [-2.08, 6.13, 39.07], [-2.13, 0.62, 59.08], [-1.03, 6.13, 59.67], [-5.18, 2.45, 57.69], [-3.79, 0.62, 57.56], [-2.49, 0.61, 55.63], [-1.11, 2.45, 55.69], [-10.46, 2.45, 53.74], [-3.78, 0.61, 53.74], [-2.51, 0.61, 51.81], [-1.13, 6.12, 51.81], [-5.16, 2.45, 49.88], [-3.78, 0.61, 49.88], [-2.51, 0.61, 47.95], [-1.13, 2.45, 47.95], [-5.15, 2.45, 46.05], [-3.77, 0.62, 46.0], [-2.52, 0.61, 44.03], [-1.14, 2.46, 44.11], [-4.8, 2.46, 42.58], [-3.67, 0.62, 42.03], [-7.43, 4.29, 59.08], [-6.33, 2.46, 59.67], [-10.48, -1.22, 57.69], [-9.1, -3.06, 57.56], [-7.8, 4.29, 55.63], [-6.42, -1.22, 55.69], [-5.16, 2.45, 53.74], [-9.09, -3.07, 53.74], [-7.81, 4.28, 51.81], [-6.44, 2.45, 51.81], [-10.46, -1.23, 49.88], [-9.09, -3.07, 49.88], [-7.81, 4.28, 47.95], [-6.44, -1.23, 47.95], [-10.46, -1.22, 46.05], [-9.07, -3.06, 46.0], [-7.82, 4.3, 44.03], [-6.44, -1.22, 44.12], [-10.14, -1.21, 42.53], [-8.98, -3.05, 42.03], [-2.13, 4.29, 59.08], [-1.03, 2.46, 59.67], [-5.18, -1.22, 57.69], [-3.79, 4.29, 57.56], [-2.49, 4.29, 55.63], [-1.11, 6.13, 55.69], [-10.46, -1.23, 53.74], [-3.78, 4.28, 53.74], [-2.51, 4.28, 51.81], [-1.13, 2.45, 51.81], [-5.16, -1.23, 49.88], [-3.78, 4.28, 49.88], [-2.51, 4.28, 47.95], [-1.13, 6.12, 47.95], [-5.15, -1.22, 46.05], [-3.77, 4.29, 46.0], [-2.52, 4.3, 44.02], [-1.13, 6.13, 44.13], [-4.84, -1.21, 42.52], [-3.68, 4.3, 42.03], [-7.43, 0.62, 59.08], [-6.33, -1.22, 59.67], [-10.48, 2.45, 57.69], [-9.1, 0.62, 57.56], [-7.8, 0.61, 55.63], [-6.42, 2.45, 55.69], [-5.16, -1.23, 53.74], [-9.09, 0.61, 53.74], [-7.81, 0.61, 51.81], [-6.44, -1.23, 51.81], [-10.46, 2.45, 49.88], [-9.09, 0.61, 49.88], [-7.81, 0.61, 47.95], [-6.44, 2.45, 47.95], [-10.45, 2.45, 46.06], [-9.07, 0.61, 46.0], [-7.82, 0.61, 44.03], [-6.44, 2.46, 44.12], [-10.11, 2.46, 42.58], [-8.98, 0.62, 42.04]], "relaxed_positions_A": [[-6.36, 1.23, 7.53], [-8.48, 0.0, 9.23], [-8.48, 2.45, 11.25], [-6.36, 1.22, 12.91], [-8.49, 0.0, 14.63], [-8.49, 2.45, 16.35], [-6.36, 1.22, 18.01], [-8.49, 0.0, 20.04], [-8.49, 2.45, 21.74], [-6.36, 1.22, 24.85], [-8.49, 0.0, 26.55], [-8.49, 2.45, 28.58], [-6.36, 1.22, 30.24], [-8.49, 0.0, 31.96], [-8.49, 2.45, 33.68], [-6.37, 1.22, 35.38], [-8.48, 0.02, 37.4], [-8.46, 2.47, 39.01], [-2.12, 1.23, 7.53], [-4.24, 0.0, 9.23], [-4.24, 2.45, 11.25], [-2.12, 1.22, 12.91], [-4.24, 0.0, 14.63], [-4.24, 2.45, 16.35], [-2.12, 1.22, 18.01], [-4.24, 0.0, 20.04], [-4.24, 2.45, 21.74], [-2.12, 1.22, 24.85], [-4.24, 0.0, 26.55], [-4.24, 2.45, 28.58], [-2.12, 1.22, 30.24], [-4.24, 0.0, 31.96], [-4.24, 2.45, 33.68], [-2.13, 1.23, 35.35], [-4.25, 0.0, 37.4], [-4.3, 2.47, 39.01], [-4.24, 4.9, 7.53], [-6.36, 3.68, 9.23], [-6.36, -1.22, 11.25], [-4.24, 4.9, 12.91], [-6.36, 3.67, 14.63], [-6.36, -1.22, 16.35], [-4.24, 4.9, 18.01], [-6.36, 3.67, 20.04], [-6.36, -1.22, 21.74], [-4.24, 4.9, 24.85], [-6.36, 3.67, 26.55], [-6.36, -1.22, 28.58], [-4.24, 4.9, 30.24], [-6.36, 3.67, 31.96], [-6.36, -1.22, 33.68], [-4.24, 4.91, 35.33], [-6.37, 3.7, 37.32], [-6.35, -1.21, 39.14], [-8.48, -2.45, 7.53], [-10.6, -3.67, 9.23], [-10.61, -1.22, 11.25], [-8.49, -2.45, 12.91], [0.0, 0.0, 14.63], [0.0, 2.45, 16.35], [-8.49, -2.45, 18.01], [0.0, 0.0, 20.04], [0.0, 2.45, 21.74], [-8.49, -2.45, 24.85], [0.0, 0.0, 26.55], [0.0, 2.45, 28.58], [-8.49, -2.45, 30.24], [0.0, 0.0, 31.96], [0.0, 2.45, 33.68], [-8.5, -2.44, 35.31], [-0.01, 0.01, 37.35], [-0.06, 2.47, 39.1], [-10.6, 1.23, 7.53], [-2.12, 3.68, 9.23], [-2.12, 6.13, 11.25], [0.0, 4.9, 12.91], [-2.12, 3.67, 14.63], [-2.12, 6.12, 16.35], [0.0, 4.9, 18.01], [-2.12, 3.67, 20.04], [-2.12, 6.12, 21.74], [0.0, 4.9, 24.85], [-2.12, 3.67, 26.55], [-2.12, 6.12, 28.58], [0.0, 4.9, 30.24], [-2.12, 3.67, 31.96], [-2.12, 6.12, 33.68], [-10.6, 1.23, 35.37], [-2.12, 3.71, 37.36], [-2.07, 6.14, 39.09], [-2.13, 0.63, 59.08], [-1.03, 6.14, 59.68], [-5.17, 2.47, 57.69], [-3.79, 0.63, 57.56], [-2.49, 0.63, 55.64], [-1.11, 2.46, 55.7], [-10.46, 2.46, 53.74], [-3.78, 0.62, 53.74], [-2.51, 0.62, 51.81], [-1.13, 6.13, 51.81], [-5.16, 2.46, 49.89], [-3.78, 0.62, 49.88], [-2.51, 0.62, 47.96], [-1.13, 2.46, 47.96], [-5.14, 2.46, 46.05], [-3.76, 0.62, 46.01], [-2.52, 0.62, 44.03], [-1.14, 2.46, 44.11], [-4.81, 2.46, 42.57], [-3.67, 0.62, 42.04], [-7.43, 4.31, 59.08], [-6.33, 2.47, 59.68], [-10.48, -1.21, 57.69], [-9.09, -3.04, 57.56], [-7.8, 4.3, 55.64], [-6.42, -1.21, 55.7], [-5.16, 2.46, 53.74], [-9.09, -3.05, 53.74], [-7.81, 4.29, 51.81], [-6.44, 2.46, 51.81], [-10.46, -1.22, 49.89], [-9.09, -3.05, 49.88], [-7.81, 4.29, 47.96], [-6.44, -1.22, 47.96], [-10.46, -1.22, 46.04], [-9.07, -3.05, 46.01], [-7.83, 4.3, 44.02], [-6.44, -1.21, 44.12], [-10.16, -1.21, 42.49], [-8.97, -3.05, 42.03], [-2.13, 4.31, 59.08], [-1.03, 2.47, 59.68], [-5.17, -1.21, 57.69], [-3.79, 4.3, 57.56], [-2.49, 4.3, 55.64], [-1.11, 6.14, 55.7], [-10.46, -1.22, 53.74], [-3.78, 4.29, 53.74], [-2.51, 4.29, 51.81], [-1.13, 2.46, 51.81], [-5.16, -1.22, 49.89], [-3.78, 4.29, 49.88], [-2.51, 4.29, 47.96], [-1.13, 6.13, 47.96], [-5.15, -1.22, 46.05], [-3.76, 4.3, 46.01], [-2.52, 4.3, 44.02], [-1.13, 6.14, 44.13], [-4.85, -1.21, 42.5], [-3.67, 4.31, 42.03], [-7.43, 0.63, 59.08], [-6.33, -1.21, 59.68], [-10.48, 2.47, 57.69], [-9.09, 0.63, 57.56], [-7.8, 0.63, 55.64], [-6.42, 2.46, 55.7], [-5.16, -1.22, 53.74], [-9.09, 0.62, 53.74], [-7.81, 0.62, 51.81], [-6.44, -1.22, 51.81], [-10.46, 2.46, 49.89], [-9.09, 0.62, 49.88], [-7.81, 0.62, 47.96], [-6.44, 2.46, 47.96], [-10.44, 2.46, 46.05], [-9.07, 0.62, 46.01], [-7.83, 0.62, 44.03], [-6.44, 2.46, 44.13], [-10.11, 2.46, 42.57], [-8.97, 0.62, 42.04]], "largest_force_eV_per_A": 0.021}, "run_times": ["structure search with the learned potential PET-MAD and D3 (170 atoms): 313 s on 16 vCPUs (AMD EPYC).", "r²SCAN+rVV10 potentials and edges of a bulk crystal in our DFT code, 2 runs (2 to 9 atoms): 4 to 9 s each on 16 vCPUs (AMD EPYC).", "HSE06 band edges of a bulk crystal in our DFT code, 2 runs (2 to 9 atoms): 9 to 17 s each on 16 vCPUs (AMD EPYC, Intel Xeon).", "r²SCAN+rVV10 relaxation of a slab in our DFT code, 3 runs (80 to 170 atoms): 39 to 328 s each on 16 vCPUs (AMD EPYC).", "r²SCAN+rVV10 single point of a slab in our DFT code, 3 runs (80 to 170 atoms): 41 to 375 s each on 16 vCPUs (AMD EPYC, Intel Xeon)."]}